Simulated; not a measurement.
{"formula": "Ca3Ge5", "space_group": "Cmcm", "property": "orbital make-up of the electronic states", "method": {"name": "r²SCAN, with Löwdin's projections of the states", "program": "our DFT code", "known_error": "In our tests on 61 crystals, our DFT code and VASP agreed within 0.05 eV on a centre and 1 point on a share nine times in ten, but another choice of orbitals often changes a share by 10 to 60% of itself, and typically moves a centre by 0.1 eV, or by 0.3 for an early metal's d and 0.7 for a metal's p."}, "notes": ["Our DFT code projects the states on free atoms' orbitals, made orthogonal by Löwdin's method, and our own script averages over energy, so counts and shares are approximate.", "A shell's centre is the mean energy of the middle 80% of its filled states, over all its element's atoms, and its marks are the means around their 10% and 90% points. Its count includes its share of the bonds, so a formally empty shell has one too.", "Energies are from the Fermi level, and states are counted down to −17 eV. A shell may have gaps between its marks, so its centre is a mean and needn't be a level. Weight in a distant band can pull a mark far out, and the centre too.", "Densities of states are of both spins, and are converged to about 5%, except beside narrow peaks and in dips. Those at the Fermi level are averaged over about 0.1 eV, so beside a steep edge they take in its tail.", "The rest of the states lies in shells that aren't named, such as most elements' outer s, or in no orbital, as between the atoms. Most metals' empty p shells aren't projected on, so their neighbours' counts and shares take in part of that weight.", "The empty d shell of Ca is projected on for the shares, and not for the counts.", "The d shell of Ca is wide enough to take in part of the neighbours' states, so its weight at the Fermi level can be too high."], "structure": {"cell": {"a": 9.572, "b": 7.78, "c": 9.682}, "sites": [["Ca", "4c", 0, 0.1593, 0.25], ["Ca", "8e", 0.2974, 0, 0], ["Ge", "4c", 0, 0.5575, 0.25], ["Ge", "8f", 0, 0.1867, 0.5568], ["Ge", "8g", 0.1922, 0.7932, 0.25]], "relaxed_in": "r²SCAN", "starting_structure": "a guess, made by putting other elements into another crystal's structure, and relaxing or resizing it with learned potentials"}, "values": {"filled_shells": {"Ge 4s": {"electrons_per_atom": 1.6, "centre_eV": -8.23, "lower_mark_eV": -12.0, "upper_mark_eV": -3.6}, "Ge 4p": {"electrons_per_atom": 3.1, "centre_eV": -2.97, "lower_mark_eV": -7.7, "upper_mark_eV": -0.8}}, "states_at_the_fermi_level_per_eV_per_atom": 0.35, "mean_states_per_eV_per_atom_in_ranges_from_the_fermi_level": {"−1.5 to 0 eV": 0.36, "−0.3 to 0 eV": 0.37, "0 to 0.3 eV": 0.3, "0 to 1.5 eV": 0.4}, "shares_at_the_fermi_level_percent": {"Ge 4p": 56, "Ca 3d": 33, "Ge 4s": 5, "the rest": 6}, "states_at_the_fermi_level_per_eV_per_atom_of_its_element": {"Ca 3d": 0.31, "Ge 4s": 0.027, "Ge 4p": 0.32}}, "ground_state": {"method": "r²SCAN", "program": "our DFT code", "energy_above_hull_meV_per_atom": 69, "magnetic_order": "none"}, "notes_on_the_results": {"notes": ["Within 1.5 eV of the Fermi level the density of states, per eV and atom and averaged over about 0.1 eV, is highest (0.66) at +1.40 eV. Within 1.5 eV of the Fermi level it is lowest (0.050) at −0.80 eV.", "The remaining notes are on the crystal's structure and ground state.", "Another structure of this formula, one built by analogy with a form of Yb₃Ge₅, in space group P-62m, lies 14 meV per atom below the crystal."]}, "run_times": {"this_property": ["Our DFT code, r²SCAN single point with density of states, 2 runs (16 atoms, 144 k-points, 847-point k-mesh for the density of states): 83 to 87 s each on 16 vCPUs (Intel Xeon).", "Of these, the runs added for the analysis of the shells (methods run: r²SCAN) used 22 vCPU-minutes.", "Of these, the runs added for the analysis of the Fermi level (methods run: r²SCAN) used 23 vCPU-minutes.", "A calculation may also rest on runs that weren't added for it."]}}